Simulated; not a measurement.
{"material": "Cmce LaOS(201) on P4₂/mnm MgF₂(100)", "family": "junctions of semiconductors and insulators", "design": {"substrate": "MgF2", "film": "LaOS", "fit": 1}, "method": "One abrupt interface between two stoichiometric slabs in vacuum, at 0 K, with the film strained to the substrate. Indices are on the axes of each space group's standard setting. Each crystal was relaxed beforehand in r²SCAN+rVV10 in VASP. The learned potential PET-MAD ranked its faces and endings, and with D3 chose the arrangement, and but for magnetic metals and some other magnets set the film's thinning and inner displacements and each slab's far face, which DFT holds as they are. r²SCAN+rVV10 in our DFT code (PAW, 480 eV, dipole correction) relaxed up to 6 Å on each side of the interface, and the same atoms of each slab alone, for up to three pairs of endings. The values are those of the pair with the highest work of separation less the cost of its two cuts, which is the potential's less what the bare slabs gain in DFT. Band edges are those of the unstrained bulk crystals in HSE06, plus any spin–orbit shift from r²SCAN in VASP, lined up by the atoms' potentials in each slab's middle, and followed to the interface along any field there.", "check_against_measurements": {"summary": "The valence offsets were compared with published measurements on 103 pairs, whatever face was measured, and the conduction offsets on 40, many of them derived from measured gaps. They were 0.91 and 0.93 eV off (root mean square). Half of the valence offsets were within 0.38 eV, but 19 missed by over 1 eV, and the worst by 3.9 eV. Sorted afterwards, those with a face that is said to be made neutral by a partly filled plane, or with a warning of a field, did no better than predicting no change, and those with a gap of over 6 eV were about 1.2 eV off. The work and the dipole are unchecked. About a fifth of the library was added after this comparison: most of its magnets, ordered alloys and semimetals, every crystal of over 24 atoms, and those with Pr, Nd or a noble gas.", "properties": {"valence offset": {"bar": "missed, with a mean error in a change of 0.92 eV, against a bar of 0.35 and 1.76 for predicting no change", "least_change_taken_as_resolved": "0.95 eV"}, "conduction offset": {"bar": "missed, with a mean error in a change of 0.70 eV, against a bar of 0.35 and 1.42 for predicting no change", "least_change_taken_as_resolved": "0.95 eV"}}}, "known_limit": "Our DFT code often warns that a k-mesh, which is shifted off Γ, lacks the crystal's symmetry. For 107 bulk crystals with that warning, the HSE06 gaps were within 0.1 eV of VASP's. Its effect on the slabs is untested.", "warnings": ["Nothing tests how far the two crystals would react in time, or whether this interface could be grown. Other faces, endings or oxygen contents can give very different values."], "caution": "Some of these results are doubtful; see the notes after them.", "substrate": {"formula": "MgF2", "space_group": "P4_2/mnm", "lattice_lengths_A": [4.586, 4.586, 3.027], "face": "(100)", "cells_in_the_ending": 1, "outer_planes_before_relaxing": "F, Mg at 0.9 Å, F at 1.8 Å, F at 2.3 Å", "on_the_relaxed_bare_face": "each element's outermost atom lies at a depth of 0.0 Å for F and 1.0 Å for Mg", "hse06_gap_eV": 9.63, "r2scan_rvv10_gap_without_spin_orbit_coupling_eV": 8.14, "spin_orbit_coupling_included": false, "bare_ionisation_energy_eV": 11.62, "bare_electron_affinity_eV": 1.99}, "film": {"formula": "LaOS", "space_group": "Cmce", "lattice_lengths_A": [13.189, 5.927, 5.923], "face": "(201)", "cells_in_the_ending": 1, "outer_planes_before_relaxing": "O, LaS at 0.4 Å, LaS at 1.8 Å, O₂ at 2.2 Å (the cut goes through a plane of O₂, and leaves it partly filled, with O)", "on_the_relaxed_bare_face": "each element's outermost atom lies at a depth of 0.0 Å for S, 0.2 Å for O and 0.4 Å for La", "note": "The lattice lengths are the unstrained crystal's, and the bare levels the strained film's.", "hse06_gap_eV": 2.51, "r2scan_rvv10_gap_without_spin_orbit_coupling_eV": 1.82, "spin_orbit_coupling_included": true, "bare_ionisation_energy_eV": 4.68, "bare_electron_affinity_eV": 2.16}, "fit": "1 cell of LaOS(201) on 4 of MgF₂(100), with [010] along [001], in 55.5 Å² and 150 atoms; the film is strained by +3.5% and +2.1% in the plane and −2.8% along its normal", "values": {"valence_offset_eV": 5.29, "conduction_offset_eV": -1.83, "work_of_separation_J_per_m2": 0.84, "shortest_distance_across_A": 1.94, "interface_dipole_eV": -1.65, "alignment": "straddling (type I), with the lower conduction edge in LaOS and the higher valence edge in LaOS"}, "standard_errors": {}, "definitions": {"valence_offset_eV": "The film's valence edge less the substrate's.", "conduction_offset_eV": "The film's conduction edge less the substrate's.", "work_of_separation_J_per_m2": "The energy to part the interface into two relaxed slabs, with the film still strained.", "shortest_distance_across_A": "The shortest distance between an atom of the substrate and one of the film.", "interface_dipole_eV": "How far joining raises the film's levels against the substrate's, from where a common vacuum level puts them."}, "search": ["the learned potential PET-MAD, with D3's dispersion, relaxed 32 placings, and has a work of separation of 0.86 J/m² for this one", "MgF₂ ends, before relaxing and in one cell of its face, in F, Mg at 0.9 Å, F at 1.8 Å, F at 2.3 Å", "LaOS ends, before relaxing and in one cell of its face, in O, LaS at 0.4 Å, LaS at 1.8 Å, O₂ at 2.2 Å (the cut goes through a plane of O₂, and leaves it partly filled, with O)"], "other_endings": [], "bonding": "shortest distance across 1.94 Å (O–Mg, the film's atom first); contacts within 1.17 times their covalent radii and 0.7 Å of both atoms' shortest: O–Mg 1.8 per nm² at 1.94 Å, La–F 5.4 per nm² at 2.33–2.50 Å, S–Mg 3.6 per nm² at 2.61–2.64 Å", "structure": {"cell_A": [[-6.053, 0.0, 0.0], [-3.027, -9.173, 0.0], [0.0, 0.0, 51.84]], "symbols": "F Mg F F Mg F F Mg F F Mg F F Mg F F Mg F F Mg F F Mg F F Mg F F Mg F F Mg F F Mg F F Mg F F Mg F F Mg F F Mg F F Mg F F Mg F F Mg F F Mg F F Mg F F Mg F F Mg F F Mg F F Mg F F Mg F F Mg F F Mg F F Mg F F Mg F F Mg F F Mg F O La S S La O O La S S La O O La S S La O O La S S La O O La S S La O O La S S La O O La S S La O O La S S La O O La S S La O", "substrate_atoms": 96, "positions_from_the_learned_potential_A": [[-6.05, -2.95, 6.8], [-4.54, -2.35, 7.78], [-6.05, -1.28, 8.63], [-4.54, -3.63, 9.24], [-6.05, -4.58, 10.12], [-4.54, -0.93, 11.01], [-6.05, -3.21, 11.53], [-4.54, -2.29, 12.43], [-6.05, -1.39, 13.33], [-4.54, -3.68, 13.82], [-6.05, -4.59, 14.72], [-4.54, -0.9, 15.63], [-6.05, -3.2, 16.11], [-4.54, -2.29, 17.01], [-6.05, -1.39, 17.92], [-4.54, -3.68, 18.4], [-6.05, -4.59, 19.31], [-4.54, -0.93, 20.23], [-6.03, -3.25, 20.77], [-4.55, -2.29, 21.68], [-6.09, -1.32, 22.51], [-4.63, -3.71, 23.26], [-6.26, -4.66, 24.07], [-4.4, -1.07, 24.42], [-3.03, -2.95, 6.8], [-1.51, -2.35, 7.78], [-3.03, -1.28, 8.63], [-1.51, -3.63, 9.24], [-3.03, -4.58, 10.12], [-1.51, -0.93, 11.01], [-3.03, -3.21, 11.53], [-1.51, -2.29, 12.43], [-3.03, -1.39, 13.33], [-1.51, -3.68, 13.82], [-3.03, -4.59, 14.72], [-1.51, -0.9, 15.63], [-3.03, -3.2, 16.11], [-1.51, -2.29, 17.01], [-3.03, -1.39, 17.92], [-1.51, -3.68, 18.4], [-3.03, -4.59, 19.31], [-1.51, -0.93, 20.19], [-3.05, -3.27, 20.79], [-1.49, -2.3, 21.57], [-2.96, -1.34, 22.39], [-1.53, -3.56, 23.09], [-2.99, -4.58, 23.85], [-1.54, -0.74, 24.92], [-6.05, -7.53, 6.8], [-4.54, -6.94, 7.78], [-6.05, -5.86, 8.63], [-4.54, -8.22, 9.24], [-6.05, -9.17, 10.12], [-4.54, -5.51, 11.01], [-6.05, -7.8, 11.53], [-4.54, -6.88, 12.43], [-6.05, -5.97, 13.33], [-4.54, -8.27, 13.82], [-3.03, 0.0, 14.72], [-4.54, -5.49, 15.63], [-6.05, -7.78, 16.11], [-4.54, -6.88, 17.01], [-6.05, -5.97, 17.92], [-4.54, -8.27, 18.4], [-3.03, 0.0, 19.31], [-4.55, -5.52, 20.18], [-6.06, -7.82, 20.77], [-4.54, -6.87, 21.57], [-6.0, -5.93, 22.56], [-4.47, -8.1, 23.14], [-2.93, -0.02, 23.78], [-3.16, -3.85, 25.61], [-3.03, -7.53, 6.8], [-7.57, -6.94, 7.78], [-3.03, -5.86, 8.63], [-7.57, -8.22, 9.24], [-3.03, -9.17, 10.12], [-7.57, -5.51, 11.01], [-3.03, -7.8, 11.53], [-7.57, -6.88, 12.43], [-3.03, -5.97, 13.33], [-7.57, -8.27, 13.82], [0.0, 0.0, 14.72], [-7.57, -5.49, 15.63], [-3.03, -7.78, 16.11], [-7.57, -6.88, 17.01], [-3.03, -5.97, 17.92], [-7.57, -8.27, 18.4], [0.0, 0.0, 19.31], [-7.56, -5.49, 20.23], [-3.01, -7.82, 20.76], [-7.56, -6.84, 21.65], [-3.1, -5.88, 22.42], [-7.5, -8.15, 23.11], [-9.02, -9.11, 24.0], [-7.76, -5.76, 24.58], [-3.36, -4.79, 45.04], [-7.89, -6.25, 44.7], [-7.2, -9.1, 44.53], [-5.57, -1.17, 43.57], [-4.55, -4.37, 43.26], [-3.18, -6.45, 42.89], [-6.19, -6.15, 43.13], [-4.79, -8.31, 42.68], [-2.52, -2.21, 42.39], [-7.04, -3.29, 41.41], [-7.77, -6.49, 41.06], [-3.29, -8.39, 40.82], [-6.3, -8.34, 40.89], [-4.77, -1.11, 40.59], [-3.99, -4.27, 40.29], [-5.53, -5.33, 39.28], [-4.74, -8.54, 38.99], [-6.22, -1.25, 38.7], [-3.18, -1.25, 38.71], [-1.71, -3.14, 38.42], [-2.49, -6.35, 38.13], [-6.98, -7.38, 37.14], [-4.74, -1.42, 36.85], [-6.29, -3.3, 36.56], [-3.28, -3.3, 36.56], [-4.74, -5.19, 36.28], [-3.96, -8.4, 35.99], [-2.5, -0.25, 35.0], [-1.71, -3.47, 34.7], [-6.22, -5.35, 34.42], [-3.18, -5.35, 34.42], [-7.76, -7.24, 34.14], [-5.52, -1.27, 33.85], [-3.96, -2.3, 32.85], [-4.74, -5.51, 32.56], [-6.29, -7.4, 32.28], [-3.28, -7.4, 32.28], [-1.71, -0.11, 32.0], [-6.98, -3.32, 31.7], [-2.43, -4.4, 30.66], [-7.78, -7.54, 30.37], [-3.2, -0.28, 30.17], [-0.16, -0.27, 30.16], [-4.72, -2.19, 29.95], [-5.48, -5.34, 29.58], [-4.0, -6.41, 28.51], [-1.73, -0.41, 28.34], [-3.24, -2.35, 28.04], [-6.37, -2.36, 28.17], [-1.62, -4.29, 27.56], [-6.98, -7.62, 27.25], [-8.73, -8.49, 26.47], [-4.85, -2.28, 26.39], [-6.17, -4.0, 25.86]], "relaxed_positions_A": [[-6.05, -2.95, 6.8], [-4.54, -2.35, 7.78], [-6.05, -1.28, 8.63], [-4.54, -3.63, 9.24], [-6.05, -4.58, 10.12], [-4.54, -0.93, 11.01], [-6.05, -3.21, 11.53], [-4.54, -2.29, 12.43], [-6.05, -1.39, 13.33], [-4.54, -3.68, 13.82], [-6.05, -4.59, 14.72], [-4.54, -0.9, 15.63], [-6.05, -3.2, 16.11], [-4.54, -2.29, 17.01], [-6.05, -1.39, 17.92], [-4.54, -3.68, 18.4], [-6.05, -4.59, 19.31], [-4.54, -0.94, 20.19], [-6.02, -3.25, 20.76], [-4.54, -2.26, 21.69], [-6.11, -1.27, 22.37], [-4.61, -3.72, 23.25], [-6.23, -4.64, 24.07], [-4.5, -1.19, 24.26], [-3.03, -2.95, 6.8], [-1.51, -2.35, 7.78], [-3.03, -1.28, 8.63], [-1.51, -3.63, 9.24], [-3.03, -4.58, 10.12], [-1.51, -0.93, 11.01], [-3.03, -3.21, 11.53], [-1.51, -2.29, 12.43], [-3.03, -1.39, 13.33], [-1.51, -3.68, 13.82], [-3.03, -4.59, 14.72], [-1.51, -0.9, 15.63], [-3.03, -3.2, 16.11], [-1.51, -2.29, 17.01], [-3.03, -1.39, 17.92], [-1.51, -3.68, 18.4], [-3.03, -4.59, 19.31], [-1.51, -0.95, 20.13], [-3.06, -3.26, 20.78], [-1.51, -2.29, 21.56], [-2.95, -1.28, 22.38], [-1.51, -3.56, 23.08], [-2.96, -4.58, 23.85], [-1.47, -0.96, 24.76], [-6.05, -7.53, 6.8], [-4.54, -6.94, 7.78], [-6.05, -5.86, 8.63], [-4.54, -8.22, 9.24], [-6.05, -9.17, 10.12], [-4.54, -5.51, 11.01], [-6.05, -7.8, 11.53], [-4.54, -6.88, 12.43], [-6.05, -5.97, 13.33], [-4.54, -8.27, 13.82], [-3.03, 0.0, 14.72], [-4.54, -5.49, 15.63], [-6.05, -7.78, 16.11], [-4.54, -6.88, 17.01], [-6.05, -5.97, 17.92], [-4.54, -8.27, 18.4], [-3.03, 0.0, 19.31], [-4.55, -5.53, 20.17], [-6.07, -7.81, 20.75], [-4.56, -6.88, 21.6], [-6.01, -5.92, 22.55], [-4.52, -8.1, 23.16], [-2.97, -0.0, 23.94], [-3.1, -3.82, 25.6], [-3.03, -7.53, 6.8], [-7.57, -6.94, 7.78], [-3.03, -5.86, 8.63], [-7.57, -8.22, 9.24], [-3.03, -9.17, 10.12], [-7.57, -5.51, 11.01], [-3.03, -7.8, 11.53], [-7.57, -6.88, 12.43], [-3.03, -5.97, 13.33], [-7.57, -8.27, 13.82], [0.0, 0.0, 14.72], [-7.57, -5.49, 15.63], [-3.03, -7.78, 16.11], [-7.57, -6.88, 17.01], [-3.03, -5.97, 17.92], [-7.57, -8.27, 18.4], [0.0, 0.0, 19.31], [-7.56, -5.5, 20.22], [-3.03, -7.82, 20.76], [-7.57, -6.85, 21.67], [-3.09, -5.89, 22.44], [-7.55, -8.18, 23.1], [-9.08, -9.18, 23.89], [-7.72, -5.71, 24.61], [-3.33, -4.77, 45.05], [-7.85, -6.22, 44.71], [-7.16, -9.07, 44.54], [-5.53, -1.14, 43.58], [-4.51, -4.34, 43.27], [-3.15, -6.42, 42.9], [-6.15, -6.12, 43.14], [-4.75, -8.28, 42.69], [-2.48, -2.18, 42.41], [-7.01, -3.26, 41.42], [-7.74, -6.46, 41.07], [-3.25, -8.36, 40.83], [-6.26, -8.31, 40.9], [-4.73, -1.08, 40.6], [-3.95, -4.24, 40.3], [-5.49, -5.3, 39.29], [-4.7, -8.51, 39.0], [-6.18, -1.23, 38.72], [-3.14, -1.22, 38.72], [-1.67, -3.11, 38.44], [-2.46, -6.32, 38.15], [-6.94, -7.35, 37.15], [-4.7, -1.39, 36.86], [-6.25, -3.27, 36.58], [-3.24, -3.27, 36.58], [-4.7, -5.16, 36.29], [-3.92, -8.37, 36.0], [-2.46, -0.23, 35.01], [-1.67, -3.44, 34.72], [-6.18, -5.32, 34.43], [-3.14, -5.32, 34.44], [-7.73, -7.21, 34.15], [-5.48, -1.25, 33.86], [-3.92, -2.27, 32.86], [-4.7, -5.48, 32.58], [-6.25, -7.37, 32.29], [-3.24, -7.37, 32.29], [-1.68, -0.08, 32.01], [-6.95, -3.29, 31.72], [-2.36, -4.39, 30.66], [-7.75, -7.51, 30.43], [-3.15, -0.21, 30.12], [-0.08, -0.24, 30.21], [-4.63, -2.17, 29.93], [-5.41, -5.44, 29.48], [-3.88, -6.45, 28.4], [-1.61, -0.4, 28.33], [-3.11, -2.33, 28.05], [-6.24, -2.3, 28.17], [-1.54, -4.17, 27.53], [-6.5, -8.21, 26.34], [-8.58, -8.43, 26.35], [-4.74, -2.21, 26.34], [-6.09, -3.93, 25.87]], "largest_force_eV_per_A": 0.056}, "notes_on_the_results": {"warnings": ["LaOS's bare levels, and so the dipole, are those of its partly filled plane, and may be far from a real surface's. So may the line-up, where the crystals hardly bond.", "The joined cell has rearranged, moving an atom of F in MgF₂ by 2.4 Å and an atom of S in LaOS by 1.4 Å, and another search could end elsewhere.", "The crystals have begun to react or mix, and the values include that. These atoms have lost at least half of their shortest bonds to their own crystal, and are bonded to the other: 1 F of MgF₂ (from Mg to La).", "Alone, the slab of LaOS has rearranged, moving an atom of S by 1.4 Å. Its bare levels are that slab's, and the work is measured against it."]}, "run_times": ["structure search with the learned potential PET-MAD and D3 (150 atoms): 295 s on 16 vCPUs (Intel Xeon).", "r²SCAN+rVV10 potentials and edges of a bulk crystal in our DFT code, 2 runs (6 to 12 atoms): 3 to 8 s each on 16 vCPUs (AMD EPYC).", "HSE06 band edges of a bulk crystal in our DFT code, 2 runs (6 to 12 atoms): 5 to 12 s each on 16 vCPUs (AMD EPYC, Intel Xeon).", "r²SCAN+rVV10 relaxation of a slab in our DFT code, 3 runs (54 to 150 atoms): 56 to 560 s each on 16 vCPUs (AMD EPYC, Intel Xeon).", "r²SCAN+rVV10 single point of a slab in our DFT code, 3 runs (54 to 150 atoms): 37 to 105 s each on 16 vCPUs (Intel Xeon)."]}